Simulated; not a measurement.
{"series": "Single impacts of Ar at 50 eV on a rearranged form of amorphous Si₃N₄ with NH₂ and NH, aimed at point 2 of an evenly scattered sequence", "what_changes": "the angle from the normal", "about": "These values are gathered from the members' own records, and the series may have further members that aren't given here. A pair of members is compared in the methods that have both. The methods disagree on it if two put it in opposite orders, each by more than any stated margin, and it's otherwise too close to tell if one is within that margin. Signs are counted likewise. A percentage is null where the mean size is within the margin. Agreement between methods doesn't show that they're right.", "quantities": [{"quantity": "the share of its energy that the projectile takes away, in %", "methods_and_checks": ["Each value is from one trajectory of a neutral atom into a slab at rest, by Born–Oppenheimer dynamics in VASP in the functional that is named. It hasn't been checked against measurements. The periodic cells are small, which can change what leaves and the damage. Such cells were tested against much larger ones with Ar, on a learned potential. Where either cell lost an atom off its top, both lost as many in about 70%. The counts of broken bonds differed by 28% of their mean. Bonds are judged by distance."], "members": [{"member": "0°", "note": "In r²SCAN: The Ar is reflected, and keeps 1.72 eV (3.4% of its energy). Nothing else leaves within 294 fs. The impact reaches the slab's back, so the slab wasn't relaxed. Its own record lists a doubt.", "r²SCAN": 3.4, "PBEsol": 2.8, "RPBE": 4.4}, {"member": "30°", "note": "In r²SCAN: The Ar hasn't left by the end, when it's 5.2 Å beneath the host's top, with 0.1 eV of kinetic energy. Knocked out through the back: N. The impact reaches the slab's back, so the slab wasn't relaxed. Its own record lists a doubt.", "r²SCAN": 0.0, "PBEsol": 0.0, "RPBE": 0.0}, {"member": "55°", "note": "In r²SCAN: The Ar is reflected, and keeps 12.47 eV (24.9% of its energy). Nothing else leaves within 283 fs. Once relaxed, atoms of the slab that have moved by over 1 Å: 6 H (the deepest began 2.6 Å beneath the host's top), of which 2 took a like atom's place (2 with no change of bonds, as when a group turns). The furthest move is 1.72 Å. Bonds between its remaining atoms that are broken: 1 Si–N. New ones: 1 Si–N (2.01 Å).", "r²SCAN": 24.9, "PBEsol": 25.8, "RPBE": 27.1}, {"member": "75°", "note": "In r²SCAN: The Ar is reflected, and keeps 41.56 eV (83.1% of its energy). Nothing else leaves within 197 fs. No bond is left broken or new.", "r²SCAN": 83.1}], "agreement": {"margin": 1.0, "all methods": {"on_each_member's_sign": {"agree": 2, "disagree": 0, "too_close_to_tell": 1}, "on_each_pair's_order": {"agree": 3, "disagree": 0}}, "PBEsol against r²SCAN": {"on_each_member's_sign": {"agree": 2, "disagree": 0, "too_close_to_tell": 1}, "on_each_pair's_order": {"agree": 3, "disagree": 0}, "mean_difference": 0.1, "mean_absolute_difference_as_percent_of_the_mean_size": 5.3, "mean_absolute_difference_in_changes_between_members_as_percent_of_their_mean_size": 6.0}, "RPBE against r²SCAN": {"on_each_member's_sign": {"agree": 2, "disagree": 0, "too_close_to_tell": 1}, "on_each_pair's_order": {"agree": 3, "disagree": 0}, "mean_difference": 1.07, "mean_absolute_difference_as_percent_of_the_mean_size": 11.3, "mean_absolute_difference_in_changes_between_members_as_percent_of_their_mean_size": 8.8}}}, {"quantity": "the projectile's greatest depth beneath the host's highest atom, in Å", "methods_and_checks": ["Each value is from one trajectory of a neutral atom into a slab at rest, by Born–Oppenheimer dynamics in VASP in the functional that is named. It hasn't been checked against measurements."], "members": [{"member": "0°", "note": "Its own record lists a doubt.", "r²SCAN": 2.88, "PBEsol": 2.94, "RPBE": 3.02}, {"member": "30°", "note": "Its own record lists a doubt.", "r²SCAN": 5.77, "PBEsol": 5.87, "RPBE": 5.98}, {"member": "55°", "r²SCAN": 1.95, "PBEsol": 2.01, "RPBE": 2.09}, {"member": "75°", "r²SCAN": -0.14}], "agreement": {"margin": 0.1, "all methods": {"on_each_member's_sign": {"agree": 3, "disagree": 0}, "on_each_pair's_order": {"agree": 3, "disagree": 0}}, "PBEsol against r²SCAN": {"on_each_member's_sign": {"agree": 3, "disagree": 0}, "on_each_pair's_order": {"agree": 3, "disagree": 0}, "mean_difference": 0.0733, "mean_absolute_difference_as_percent_of_the_mean_size": 2.1, "mean_absolute_difference_in_changes_between_members_as_percent_of_their_mean_size": 1.0}, "RPBE against r²SCAN": {"on_each_member's_sign": {"agree": 3, "disagree": 0}, "on_each_pair's_order": {"agree": 3, "disagree": 0}, "mean_difference": 0.163, "mean_absolute_difference_as_percent_of_the_mean_size": 4.6, "mean_absolute_difference_in_changes_between_members_as_percent_of_their_mean_size": 1.8}}}, {"quantity": "the greatest kinetic energy of any of the slab's atoms, in eV", "methods_and_checks": ["Each value is from one trajectory of a neutral atom into a slab at rest, by Born–Oppenheimer dynamics in VASP in the functional that is named. It hasn't been checked against measurements."], "members": [{"member": "0°", "note": "Its own record lists a doubt.", "r²SCAN": 12.04, "PBEsol": 13.23, "RPBE": 12.4}, {"member": "30°", "note": "Its own record lists a doubt.", "r²SCAN": 15.15, "PBEsol": 15.26, "RPBE": 14.6}, {"member": "55°", "r²SCAN": 7.53, "PBEsol": 7.18, "RPBE": 6.88}, {"member": "75°", "r²SCAN": 1.91}], "agreement": {"margin": 0.2, "all methods": {"on_each_member's_sign": {"agree": 3, "disagree": 0}, "on_each_pair's_order": {"agree": 3, "disagree": 0}}, "PBEsol against r²SCAN": {"on_each_member's_sign": {"agree": 3, "disagree": 0}, "on_each_pair's_order": {"agree": 3, "disagree": 0}, "mean_difference": 0.317, "mean_absolute_difference_as_percent_of_the_mean_size": 4.8, "mean_absolute_difference_in_changes_between_members_as_percent_of_their_mean_size": 20.2}, "RPBE against r²SCAN": {"on_each_member's_sign": {"agree": 3, "disagree": 0}, "on_each_pair's_order": {"agree": 3, "disagree": 0}, "mean_difference": -0.28, "mean_absolute_difference_as_percent_of_the_mean_size": 4.5, "mean_absolute_difference_in_changes_between_members_as_percent_of_their_mean_size": 13.3}}}, {"quantity": "the potential energy at the step with the greatest force on the projectile, in eV", "methods_and_checks": ["Single points in VASP on structures from one r²SCAN trajectory for each member, counted from the slab at rest and the projectile far away. All the methods share those structures, and what an impact leaves is partly chance, so their agreement doesn't make a jump between members a trend. No such energy has been checked against a measurement."], "members": [{"member": "0°", "note": "Its own record lists a doubt.", "r²SCAN": 25.77, "r²SCAN+rVV10": 25.58, "PBEsol": 24.68, "RPBE": 26.37}, {"member": "30°", "note": "Its own record lists a doubt.", "r²SCAN": 17.56, "r²SCAN+rVV10": 17.32, "PBEsol": 16.51, "RPBE": 18.24, "HSE06": 17.62}, {"member": "55°", "r²SCAN": 22.34, "r²SCAN+rVV10": 22.11, "PBEsol": 20.95, "RPBE": 22.86}, {"member": "75°", "r²SCAN": 5.48, "r²SCAN+rVV10": 5.37, "PBEsol": 5.09, "RPBE": 5.72}], "agreement": {"margin": 0.2, "all methods": {"on_each_member's_sign": {"agree": 4, "disagree": 0}, "on_each_pair's_order": {"agree": 6, "disagree": 0}}, "r²SCAN+rVV10 against r²SCAN": {"on_each_member's_sign": {"agree": 4, "disagree": 0}, "on_each_pair's_order": {"agree": 6, "disagree": 0}, "mean_difference": -0.193, "mean_absolute_difference_as_percent_of_the_mean_size": 1.1, "mean_absolute_difference_in_changes_between_members_as_percent_of_their_mean_size": 0.7}, "PBEsol against r²SCAN": {"on_each_member's_sign": {"agree": 4, "disagree": 0}, "on_each_pair's_order": {"agree": 6, "disagree": 0}, "mean_difference": -0.98, "mean_absolute_difference_as_percent_of_the_mean_size": 5.5, "mean_absolute_difference_in_changes_between_members_as_percent_of_their_mean_size": 4.6}, "RPBE against r²SCAN": {"on_each_member's_sign": {"agree": 4, "disagree": 0}, "on_each_pair's_order": {"agree": 6, "disagree": 0}, "mean_difference": 0.51, "mean_absolute_difference_as_percent_of_the_mean_size": 2.9, "mean_absolute_difference_in_changes_between_members_as_percent_of_their_mean_size": 2.1}}}]}